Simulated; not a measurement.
{"series": "Single impacts of Kr at 25 eV on bare W(110), along the normal", "what_changes": "the aim", "about": "These values are gathered from the members' own records, and the series may have further members that aren't given here. A pair of members is compared in the methods that have both. The methods disagree on it if two put it in opposite orders, each by more than any stated margin, and it's otherwise too close to tell if one is within that margin. Signs are counted likewise. A percentage is null where the mean size is within the margin. Agreement between methods doesn't show that they're right.", "quantities": [{"quantity": "the share of its energy that the projectile takes away, in %", "methods_and_checks": ["Each value is from one trajectory of a neutral atom into a slab at rest, by Born–Oppenheimer dynamics in VASP in the functional that is named. In r²SCAN this method passed our check against measured scattering and trapping of noble gases on Pt and W, which doesn't test damage or sputtering. The periodic cells are small, which can change what leaves and the damage. Such cells were tested against much larger ones with Ar, on a learned potential. Where either cell lost an atom off its top, both lost as many in about 70%. The counts of broken bonds differed by 28% of their mean. Bonds are judged by distance."], "members": [{"member": "a point 0.1 Å from the highest W atom", "note": "In r²SCAN: The Kr is reflected, and keeps 6.21 eV (24.9% of its energy). Nothing else leaves within 368 fs. No bond is left broken or new.", "r²SCAN": 24.9}, {"member": "point 1 of an evenly scattered sequence", "note": "In r²SCAN: The Kr is reflected, and keeps 9.09 eV (36.4% of its energy). Nothing else leaves within 383 fs. No bond is left broken or new.", "r²SCAN": 36.4}]}, {"quantity": "the projectile's greatest depth beneath the host's highest atom, in Å", "methods_and_checks": ["Each value is from one trajectory of a neutral atom into a slab at rest, by Born–Oppenheimer dynamics in VASP in the functional that is named. In r²SCAN this method passed our check against measured scattering and trapping of noble gases on Pt and W, which doesn't test damage or sputtering."], "members": [{"member": "a point 0.1 Å from the highest W atom", "r²SCAN": -1.53}, {"member": "point 1 of an evenly scattered sequence", "r²SCAN": -1.2}]}, {"quantity": "the greatest kinetic energy of any of the slab's atoms, in eV", "methods_and_checks": ["Each value is from one trajectory of a neutral atom into a slab at rest, by Born–Oppenheimer dynamics in VASP in the functional that is named. In r²SCAN this method passed our check against measured scattering and trapping of noble gases on Pt and W, which doesn't test damage or sputtering."], "members": [{"member": "a point 0.1 Å from the highest W atom", "r²SCAN": 15.42}, {"member": "point 1 of an evenly scattered sequence", "r²SCAN": 10.32}]}, {"quantity": "the potential energy at the step with the greatest force on the projectile, in eV", "methods_and_checks": ["Single points in VASP on structures from one r²SCAN trajectory for each member, counted from the slab at rest and the projectile far away. All the methods share those structures, and what an impact leaves is partly chance, so their agreement doesn't make a jump between members a trend. No such energy has been checked against a measurement."], "members": [{"member": "a point 0.1 Å from the highest W atom", "r²SCAN": 18.61, "r²SCAN+rVV10": 18.36, "PBEsol": 17.68, "RPBE": 19.31}, {"member": "point 1 of an evenly scattered sequence", "r²SCAN": 15.12, "r²SCAN+rVV10": 14.85, "PBEsol": 14.15, "RPBE": 15.89}], "agreement": {"margin": 0.2, "all methods": {"on_each_member's_sign": {"agree": 2, "disagree": 0}, "on_each_pair's_order": {"agree": 1, "disagree": 0}}, "r²SCAN+rVV10 against r²SCAN": {"on_each_member's_sign": {"agree": 2, "disagree": 0}, "on_each_pair's_order": {"agree": 1, "disagree": 0}, "mean_difference": -0.26, "mean_absolute_difference_as_percent_of_the_mean_size": 1.5, "mean_absolute_difference_in_changes_between_members_as_percent_of_their_mean_size": 0.6}, "PBEsol against r²SCAN": {"on_each_member's_sign": {"agree": 2, "disagree": 0}, "on_each_pair's_order": {"agree": 1, "disagree": 0}, "mean_difference": -0.95, "mean_absolute_difference_as_percent_of_the_mean_size": 5.6, "mean_absolute_difference_in_changes_between_members_as_percent_of_their_mean_size": 1.1}, "RPBE against r²SCAN": {"on_each_member's_sign": {"agree": 2, "disagree": 0}, "on_each_pair's_order": {"agree": 1, "disagree": 0}, "mean_difference": 0.735, "mean_absolute_difference_as_percent_of_the_mean_size": 4.4, "mean_absolute_difference_in_changes_between_members_as_percent_of_their_mean_size": 2.0}}}]}